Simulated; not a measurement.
{"formula": "CaMg3GeN4", "space_group": "I4_1/a", "property": "elastic stiffness", "method": {"name": "r²SCAN, from the stresses under strains of about 1% with the atoms relaxed, at 0 K", "program": "dft", "known_error": "In our tests of r²SCAN on semiconductors and insulators without moments, the bulk modulus was typically 6% from the measured one (167 crystals), and the shear modulus 4%, mostly too high (57)."}, "notes": ["The constants are the independent ones, in Voigt's notation, with x along a and y in the plane of a and b.", "The first three moduli are a polycrystal's, as Hill's means of Reuss's and Voigt's bounds, and they give the sound speeds and the Debye temperature. The hydrostatic bulk modulus is a single crystal's, in the limit of zero pressure. The minimum conductivity is Cahill's estimate of what vibrations alone would carry in the same solid fully disordered, at high temperature, and isn't the crystal's.", "An elastically stable crystal can still have unstable vibrations.", "The remaining notes are on the crystal's structure and ground state.", "The gap in r²SCAN is typically 20 to 30% too narrow, by our tests."], "values": {"bulk_modulus_GPa": 116, "shear_modulus_GPa": 63.1, "young_modulus_GPa": 160, "poisson_ratio": 0.27, "elastically_stable": true, "elastic_constants_GPa": {"C11": 198, "C12": 91.4, "C13": 67.2, "C33": 196, "C44": 54.0, "C66": 93.3, "C16": -3.6}, "density_g_per_cm3": 3.52, "hydrostatic_bulk_modulus_GPa": 116, "bulk_modulus_bounds_GPa": [116, 116], "shear_modulus_bounds_GPa": [61.6, 64.7], "universal_anisotropy_index": 0.25, "bulk_over_shear_modulus": 1.83, "young_moduli_along_x_y_z_GPa": [148, 148, 165], "linear_compressibilities_along_x_y_z_per_TPa": [2.7, 2.7, 3.25], "longitudinal_sound_speed_km_per_s": 7.54, "transverse_sound_speed_km_per_s": 4.24, "mean_sound_speed_km_per_s": 4.72, "debye_temperature_K": 602, "minimum_lattice_thermal_conductivity_W_per_m_K": 1.6}, "structure": {"origin_choice": 2, "cell": {"a": 11.632, "c": 13.499}, "sites": [["Ca", "16f", 0.2309, 0.0108, 0.4041], ["Mg", "16f", 0.003, 0.1069, 0.3182], ["Mg", "16f", 0.0184, 0.089, 0.0604], ["Mg", "16f", 0.0276, 0.0923, 0.5611], ["Ge", "16f", 0.0348, 0.0749, 0.8056], ["N", "16f", 0.0535, 0.4047, 0.9205], ["N", "16f", 0.0622, 0.4264, 0.6943], ["N", "16f", 0.0858, 0.4214, 0.1842], ["N", "16f", 0.0923, 0.4211, 0.4486]], "relaxed_in": "r²SCAN", "starting_structure": "a guess, made by putting other elements into another crystal's structure, and relaxing or resizing it with learned potentials"}, "ground_state": {"method": "r²SCAN", "program": "dft", "energy_above_hull_meV_per_atom": 0, "magnetic_order": "none"}, "run_times": {"this_property": ["r²SCAN relaxation in a fixed cell for the elastic constants, 5 runs (72 atoms, 3×3×3 k-mesh): from 36 s (3 steps) to 1.8 min (5 steps) on 16 vCPUs (Intel Xeon), summing to 5.3 min."]}}